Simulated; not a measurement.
{"series": "Selective deposition: HfCp(NMe₂)₃ [(cyclopentadienyl)tris(dimethylamido)hafnium] on a layer of benzaldehyde on each surface", "what_changes": "the surface", "about": "These values are gathered from the members' own records, and the series may have further members that aren't given here. A pair of members is compared in the methods that have both. The methods disagree on it if two put it in opposite orders, each by more than any stated margin, and it's otherwise too close to tell if one is within that margin. Signs are counted likewise. A percentage is null where the mean size is within the margin. Agreement between methods doesn't show that they're right.", "quantities": [{"quantity": "the whole precursor's adsorption energy on the full layer, in eV", "methods_and_checks": ["Plane-wave PAW DFT on slabs in the DFT code. Learned potentials proposed the structures, r²SCAN+rVV10 converged them, and any other method is a single point on those. Energies have no zero-point terms. Each member has the fastest of its searched reactions, by transition-state theory at 250 °C and 10 Pa, so the sort can change along the series. A product can fall back until its by-product leaves, or until a further step uses it up, which is assumed to take a second. An H atom that splits off an arriving molecule on a metal is assumed not to return. The layer is one packing in a small periodic cell, on an ideal slab, and a missing molecule repeats in every cell. A real layer has a range of gaps, and boundaries and dirt, and can spread aside to make room. A co-reactant can also change it, as by hydrolysing a silane's remaining ligands. So these numbers don't say whether a real film grows. No barrier in a layer has been checked against a measurement. Forty cases on layers were searched again, from another seed and with twice the effort. In r²SCAN+rVV10, 76 bound states moved by 0.06 eV on average (5% of the binding), and three were lower by 0.2 to 0.9 eV. 126 reactions' tops moved by 0.15 eV (13% of their mean distance from the gas's level): 12 were lower by 0.2 to 1.3 eV, and 14 higher by 0.2 to 1.0. So the fastest rate at 250 °C moved over a hundredfold on 17 of 75 faces. Both searches share their potentials and their rules for sites, and can miss the same path. These are calculated steps on ideal slabs, and no forecast of whether or where a film grows, even where the methods agree. A rule that we built on such steps called 22 of 50 published cases of selective deposition rightly (44%), where always saying “no selectivity” gets 25."], "members": [{"member": "bare Ru(0001)", "r²SCAN+rVV10": -1.02, "rev-vdW-DF2": -0.85, "optB88-vdW": -1.18}, {"member": "bare W(110)", "r²SCAN+rVV10": -1.0, "rev-vdW-DF2": -0.8, "optB88-vdW": -1.02}], "agreement": {"margin": 0.1, "all methods": {"on_each_member's_sign": {"agree": 2, "disagree": 0}, "on_each_pair's_order": {"agree": 0, "disagree": 0, "too_close_to_tell": 1}}, "rev-vdW-DF2 against r²SCAN+rVV10": {"on_each_member's_sign": {"agree": 2, "disagree": 0}, "on_each_pair's_order": {"agree": 0, "disagree": 0, "too_close_to_tell": 1}, "mean_difference": 0.185, "mean_absolute_difference_as_percent_of_the_mean_size": 18.3, "mean_absolute_difference_in_changes_between_members_as_percent_of_their_mean_size": null}, "optB88-vdW against r²SCAN+rVV10": {"on_each_member's_sign": {"agree": 2, "disagree": 0}, "on_each_pair's_order": {"agree": 0, "disagree": 0, "too_close_to_tell": 1}, "mean_difference": -0.09, "mean_absolute_difference_as_percent_of_the_mean_size": 8.9, "mean_absolute_difference_in_changes_between_members_as_percent_of_their_mean_size": null}}}, {"quantity": "the energy of the fastest reaction's top on the full layer, from the reactants, in eV", "methods_and_checks": ["Plane-wave PAW DFT on slabs in the DFT code. Learned potentials proposed the structures, r²SCAN+rVV10 converged them, and any other method is a single point on those. Energies have no zero-point terms. Each member has the fastest of its searched reactions, by transition-state theory at 250 °C and 10 Pa, so the sort can change along the series. A product can fall back until its by-product leaves, or until a further step uses it up, which is assumed to take a second. An H atom that splits off an arriving molecule on a metal is assumed not to return. The layer is one packing in a small periodic cell, on an ideal slab, and a missing molecule repeats in every cell. A real layer has a range of gaps, and boundaries and dirt, and can spread aside to make room. A co-reactant can also change it, as by hydrolysing a silane's remaining ligands. So these numbers don't say whether a real film grows. No barrier in a layer has been checked against a measurement. Forty cases on layers were searched again, from another seed and with twice the effort. In r²SCAN+rVV10, 76 bound states moved by 0.06 eV on average (5% of the binding), and three were lower by 0.2 to 0.9 eV. 126 reactions' tops moved by 0.15 eV (13% of their mean distance from the gas's level): 12 were lower by 0.2 to 1.3 eV, and 14 higher by 0.2 to 1.0. So the fastest rate at 250 °C moved over a hundredfold on 17 of 75 faces. Both searches share their potentials and their rules for sites, and can miss the same path. These are calculated steps on ideal slabs, and no forecast of whether or where a film grows, even where the methods agree. A rule that we built on such steps called 22 of 50 published cases of selective deposition rightly (44%), where always saying “no selectivity” gets 25."], "members": [{"member": "bare Ru(0001)", "note": "HfCp(NMe₂)₃ → C₁₁H₂₂HfN₃* + H*, by C–H scission. Its product has a HfC₁₁H₂₂N₃ with no bond to the face or the layer. Whether that would stay wasn't calculated.", "r²SCAN+rVV10": 0.29, "rev-vdW-DF2": 0.42, "optB88-vdW": 0.17}, {"member": "bare W(110)", "note": "HfCp(NMe₂)₃ → C₁₁H₂₂HfN₃* + H*, by C–H scission. Its product has a HfC₁₁H₂₂N₃ with no bond to the face or the layer. Whether that would stay wasn't calculated.", "r²SCAN+rVV10": -0.07, "rev-vdW-DF2": 0.19, "optB88-vdW": 0.08}], "agreement": {"margin": 0.1, "all methods": {"on_each_member's_sign": {"agree": 1, "disagree": 0, "too_close_to_tell": 1}, "on_each_pair's_order": {"agree": 0, "disagree": 0, "too_close_to_tell": 1}}, "rev-vdW-DF2 against r²SCAN+rVV10": {"on_each_member's_sign": {"agree": 1, "disagree": 0, "too_close_to_tell": 1}, "on_each_pair's_order": {"agree": 1, "disagree": 0}, "mean_difference": 0.195, "mean_absolute_difference_as_percent_of_the_mean_size": 108.3, "mean_absolute_difference_in_changes_between_members_as_percent_of_their_mean_size": 36.1}, "optB88-vdW against r²SCAN+rVV10": {"on_each_member's_sign": {"agree": 1, "disagree": 0, "too_close_to_tell": 1}, "on_each_pair's_order": {"agree": 0, "disagree": 0, "too_close_to_tell": 1}, "mean_difference": 0.015, "mean_absolute_difference_as_percent_of_the_mean_size": 75.0, "mean_absolute_difference_in_changes_between_members_as_percent_of_their_mean_size": 75.0}}}, {"quantity": "the whole precursor's adsorption energy on the layer with one molecule missing, in eV", "methods_and_checks": ["Plane-wave PAW DFT on slabs in the DFT code. Learned potentials proposed the structures, r²SCAN+rVV10 converged them, and any other method is a single point on those. Energies have no zero-point terms. Each member has the fastest of its searched reactions, by transition-state theory at 250 °C and 10 Pa, so the sort can change along the series. A product can fall back until its by-product leaves, or until a further step uses it up, which is assumed to take a second. An H atom that splits off an arriving molecule on a metal is assumed not to return. The layer is one packing in a small periodic cell, on an ideal slab, and a missing molecule repeats in every cell. A real layer has a range of gaps, and boundaries and dirt, and can spread aside to make room. A co-reactant can also change it, as by hydrolysing a silane's remaining ligands. So these numbers don't say whether a real film grows. No barrier in a layer has been checked against a measurement. Forty cases on layers were searched again, from another seed and with twice the effort. In r²SCAN+rVV10, 76 bound states moved by 0.06 eV on average (5% of the binding), and three were lower by 0.2 to 0.9 eV. 126 reactions' tops moved by 0.15 eV (13% of their mean distance from the gas's level): 12 were lower by 0.2 to 1.3 eV, and 14 higher by 0.2 to 1.0. So the fastest rate at 250 °C moved over a hundredfold on 17 of 75 faces. Both searches share their potentials and their rules for sites, and can miss the same path. These are calculated steps on ideal slabs, and no forecast of whether or where a film grows, even where the methods agree. A rule that we built on such steps called 22 of 50 published cases of selective deposition rightly (44%), where always saying “no selectivity” gets 25."], "members": [{"member": "bare Ru(0001)", "r²SCAN+rVV10": -1.2, "rev-vdW-DF2": -0.98, "optB88-vdW": -1.28}, {"member": "bare W(110)", "r²SCAN+rVV10": -2.37, "rev-vdW-DF2": -2.02, "optB88-vdW": -1.97}], "agreement": {"margin": 0.1, "all methods": {"on_each_member's_sign": {"agree": 2, "disagree": 0}, "on_each_pair's_order": {"agree": 1, "disagree": 0}}, "rev-vdW-DF2 against r²SCAN+rVV10": {"on_each_member's_sign": {"agree": 2, "disagree": 0}, "on_each_pair's_order": {"agree": 1, "disagree": 0}, "mean_difference": 0.285, "mean_absolute_difference_as_percent_of_the_mean_size": 16.0, "mean_absolute_difference_in_changes_between_members_as_percent_of_their_mean_size": 11.1}, "optB88-vdW against r²SCAN+rVV10": {"on_each_member's_sign": {"agree": 2, "disagree": 0}, "on_each_pair's_order": {"agree": 1, "disagree": 0}, "mean_difference": 0.16, "mean_absolute_difference_as_percent_of_the_mean_size": 13.4, "mean_absolute_difference_in_changes_between_members_as_percent_of_their_mean_size": 41.0}}}, {"quantity": "the energy of the fastest reaction's top on the layer with one molecule missing, from the reactants, in eV", "methods_and_checks": ["Plane-wave PAW DFT on slabs in the DFT code. Learned potentials proposed the structures, r²SCAN+rVV10 converged them, and any other method is a single point on those. Energies have no zero-point terms. Each member has the fastest of its searched reactions, by transition-state theory at 250 °C and 10 Pa, so the sort can change along the series. A product can fall back until its by-product leaves, or until a further step uses it up, which is assumed to take a second. An H atom that splits off an arriving molecule on a metal is assumed not to return. The layer is one packing in a small periodic cell, on an ideal slab, and a missing molecule repeats in every cell. A real layer has a range of gaps, and boundaries and dirt, and can spread aside to make room. A co-reactant can also change it, as by hydrolysing a silane's remaining ligands. So these numbers don't say whether a real film grows. No barrier in a layer has been checked against a measurement. Forty cases on layers were searched again, from another seed and with twice the effort. In r²SCAN+rVV10, 76 bound states moved by 0.06 eV on average (5% of the binding), and three were lower by 0.2 to 0.9 eV. 126 reactions' tops moved by 0.15 eV (13% of their mean distance from the gas's level): 12 were lower by 0.2 to 1.3 eV, and 14 higher by 0.2 to 1.0. So the fastest rate at 250 °C moved over a hundredfold on 17 of 75 faces. Both searches share their potentials and their rules for sites, and can miss the same path. These are calculated steps on ideal slabs, and no forecast of whether or where a film grows, even where the methods agree. A rule that we built on such steps called 22 of 50 published cases of selective deposition rightly (44%), where always saying “no selectivity” gets 25."], "members": [{"member": "bare Ru(0001)", "note": "HfCp(NMe₂)₃ → C₁₁H₂₂HfN₃* + H*, by C–H scission.", "r²SCAN+rVV10": -0.51, "rev-vdW-DF2": -0.25, "optB88-vdW": -0.42}, {"member": "bare W(110)", "note": "HfCp(NMe₂)₃ → C₁₁H₂₂HfN₃* + H*, by C–H scission.", "r²SCAN+rVV10": -1.8, "rev-vdW-DF2": -1.55, "optB88-vdW": -1.53}], "agreement": {"margin": 0.1, "all methods": {"on_each_member's_sign": {"agree": 2, "disagree": 0}, "on_each_pair's_order": {"agree": 1, "disagree": 0}}, "rev-vdW-DF2 against r²SCAN+rVV10": {"on_each_member's_sign": {"agree": 2, "disagree": 0}, "on_each_pair's_order": {"agree": 1, "disagree": 0}, "mean_difference": 0.255, "mean_absolute_difference_as_percent_of_the_mean_size": 22.1, "mean_absolute_difference_in_changes_between_members_as_percent_of_their_mean_size": 0.8}, "optB88-vdW against r²SCAN+rVV10": {"on_each_member's_sign": {"agree": 2, "disagree": 0}, "on_each_pair's_order": {"agree": 1, "disagree": 0}, "mean_difference": 0.18, "mean_absolute_difference_as_percent_of_the_mean_size": 15.6, "mean_absolute_difference_in_changes_between_members_as_percent_of_their_mean_size": 14.0}}}]}